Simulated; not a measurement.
{"formula": "Ra2LaBiO6", "space_group": "R-3", "property": "effective masses", "method": {"name": "r²SCAN without spin–orbit coupling or phonons, as the bare bands' conductivity masses, averaged over each edge's carriers at 300 K", "program": "The DFT code and BoltzTraP2 26.3.1"}, "notes": ["A carrier's mass is the harmonic mean over directions.", "The distance to the next band is the least at one k-point, among the states within 0.1 eV of the edge.", "Spin–orbit coupling on its heavy atoms can change the masses markedly.", "Coordinates of k are in the reciprocal axes of the conventional cell.", "The remaining notes are on the crystal's structure and ground state.", "Nearly all the compounds of Ra from which the hull is built are copies of like elements' compounds, so a missing competing phase is likelier than usual.", "The gap in r²SCAN is typically 20 to 30% too narrow, by our tests."], "caution": "Some of these results are doubtful; see the notes after them.", "structure": {"cell": {"a": 6.308, "c": 15.329}, "sites": [["Ra", "6c", 0, 0, 0.2509], ["La", "3a", 0, 0, 0], ["Bi", "3b", 0, 0, 0.5], ["O", "18f", 0.0203, 0.4697, 0.246]], "relaxed_in": "r²SCAN", "starting_structure": "a guess, made by putting other elements into another crystal's structure, with its cell estimated from like compounds, by learned potentials and a fit to DFT's volumes"}, "values": {"electron_mass_mₑ": 0.51, "electron_density_of_states_mass_mₑ": 1.0, "effective_density_of_conduction_states_at_300_K_per_cm3": 2.6e+19, "conduction_bottom_at": "zone-boundary point k = (0, 0.5, 1)", "distance_to_the_next_conduction_band_eV": 3.34, "hole_mass_mₑ": 3.6, "hole_masses_by_direction_mₑ": {"in the ab plane": 3.5, "along c": 3.7}, "hole_density_of_states_mass_mₑ": 20, "effective_density_of_valence_states_at_300_K_per_cm3": 2.2e+21, "valence_top_at": "near k = (0.25, 0, 1.16)", "distance_to_the_next_valence_band_eV": 0.0}, "ground_state": {"method": "r²SCAN", "program": "dft", "energy_above_hull_meV_per_atom": 0, "magnetic_order": "none"}, "notes_on_the_results": {"notes": ["The valence band comes within 0.02 eV of its top at the zone-boundary point k = (0, 0.5, 1) too.", "HSE06 puts the valence top at zone-boundary point k = (0, 0, 1.5), so the holes' masses may differ from these."], "on_the_method": {"known_error": "We have no test on bands as narrow as its holes', whose masses depend strongly on the functional, and whose real carriers often hop as small polarons, while in our tests the electrons' masses of 12 semiconductors were 8% off HSE06's."}}, "run_times": {"this_property": ["r²SCAN single point with band energies, 3 runs (10 atoms, 4×4×4 k-mesh): from 10 s (bands at 1 k-point) to 26 s (bands at 81 k-points) on 4 vCPUs (Intel Xeon), summing to 52 s.", "r²SCAN single point with band energies, 4 runs (10 atoms, 4×4×4 k-mesh): from 7 s (bands at 267 k-points) to 20 s (bands at 284 k-points) on 16 vCPUs, summing to 52 s.", "BoltzTraP2, band interpolation and Boltzmann transport (10 atoms, 7 bands, 656 irreducible k-points): 33 s on 4 vCPUs (AMD EPYC).", "Together these used 20 vCPU-minutes."]}}